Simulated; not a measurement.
{"formula": "Fr2NaAl3F12", "space_group": "R-3m", "property": "effective masses", "method": {"name": "r²SCAN without spin–orbit coupling or phonons, as the bare bands' conductivity masses, averaged over each edge's carriers at 300 K", "program": "The DFT code and BoltzTraP2 26.3.1"}, "notes": ["A carrier's mass is the harmonic mean over directions.", "The distance to the next band is the least at one k-point, among the states within 0.1 eV of the edge.", "Spin–orbit coupling on its heavy atoms can change the masses markedly.", "Coordinates of k are in the reciprocal axes of the conventional cell.", "The remaining notes are on the crystal's structure and ground state.", "Nearly all the compounds of Fr from which the hull is built are copies of like elements' compounds, so a missing competing phase is likelier than usual.", "The gap of a halide in r²SCAN is typically 25 to 35% too narrow, by our tests."], "caution": "Some of these results are doubtful; see the notes after them.", "structure": {"cell": {"a": 7.041, "c": 18.478}, "sites": [["Fr", "6c", 0, 0, 0.3784], ["Na", "3a", 0, 0, 0], ["Al", "9d", 0.5, 0, 0.5], ["F", "18h", 0.1246, 0.8754, 0.1742], ["F", "18h", 0.1519, 0.8481, 0.928]], "relaxed_in": "r²SCAN", "starting_structure": "a guess, made by putting other elements into another crystal's structure, with its cell estimated from like compounds, by learned potentials and a fit to DFT's volumes"}, "values": {"electron_mass_mₑ": 0.46, "electron_masses_by_direction_mₑ": {"in the ab plane": 0.45, "along c": 0.46}, "electron_density_of_states_mass_mₑ": 0.45, "effective_density_of_conduction_states_at_300_K_per_cm3": 7.6e+18, "conduction_bottom_at": "Γ", "distance_to_the_next_conduction_band_eV": 2.3, "hole_mass_mₑ": 19, "hole_masses_by_direction_mₑ": {"in the ab plane": 15, "along c": 34}, "hole_density_of_states_mass_mₑ": 28, "effective_density_of_valence_states_at_300_K_per_cm3": 3.6e+21, "valence_top_at": "near k = (0, 0.13, 0.55)", "distance_to_the_next_valence_band_eV": 0.0}, "ground_state": {"method": "r²SCAN", "program": "dft", "energy_above_hull_meV_per_atom": 0, "magnetic_order": "none"}, "notes_on_the_results": {"notes": ["The valence band comes within 0.02 eV of its top at Γ too."], "on_the_method": {"known_error": "We have no test on bands as narrow as its holes', whose masses depend strongly on the functional, and whose real carriers often hop as small polarons, while in our tests the electrons' masses of 12 semiconductors were 8% off HSE06's."}}, "run_times": {"this_property": ["r²SCAN single point with band energies, 2 runs (18 atoms, 50 k-points): 6 s (bands at 1 k-point) and 11 s (bands at 32 k-points) on 4 vCPUs (AMD EPYC).", "r²SCAN single point with band energies, 4 runs (18 atoms, 50 k-points): from 9 s (bands at 166 k-points) to 40 s (bands at 320 k-points) on 16 vCPUs, summing to 1.8 min.", "BoltzTraP2, band interpolation and Boltzmann transport (18 atoms, 11 bands, 424 irreducible k-points): 10 s on 4 vCPUs (Intel Xeon).", "Together these used 31 vCPU-minutes."]}}